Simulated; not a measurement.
{"material": "R-3m LaSb₅O₁₂(10-14) on C222₁ Y₃TaO₇(100)", "family": "junctions of semiconductors and insulators", "design": {"substrate": "Y3TaO7", "film": "LaSb5O12", "fit": 1}, "method": "One abrupt interface between two stoichiometric slabs in vacuum, at 0 K, with the film strained to the substrate. Indices are on the axes of each space group's standard setting. Each crystal was relaxed beforehand in r²SCAN+rVV10 in VASP. The learned potential PET-MAD ranked its faces and endings, and with D3 chose the arrangement, and but for magnetic metals and some other magnets set the film's thinning and inner displacements and each slab's far face, which DFT holds as they are. r²SCAN+rVV10 in our DFT code (PAW, 480 eV, dipole correction) relaxed up to 6 Å on each side of the interface, and the same atoms of each slab alone, for up to three pairs of endings. The values are those of the pair with the highest work of separation less the cost of its two cuts, which is the potential's less what the bare slabs gain in DFT. That pair's bare film is then compared, by its shape, with a table, made once beforehand, of the substrates that this library's calculations relaxed for the same cut of its face. Here the most like of them lies clearly above the lowest in a cell that tiles this one, of those with no more paired anions. So the film is also started from that lowest slab, strained to fit, and relaxed and run in the same way as the search's. It ends 0.24 J/m² lower, so the work of separation, the film's bare levels and the dipole are that film's. The field that carries the film's band edges to the interface in the joined cell is still fitted with the search's own film. Band edges are those of the unstrained bulk crystals in HSE06, plus any spin–orbit shift, lined up by the atoms' potentials in each slab's middle, and followed to the interface along any field there. The spin–orbit shifts of Y₃TaO₇ and LaSb₅O₁₂ are from r²SCAN in VASP.", "check_against_measurements": {"summary": "The valence offsets were compared with published measurements on 103 pairs, whatever face was measured, and the conduction offsets on 40, many of them derived from measured gaps. They were 0.91 and 0.93 eV off (root mean square). Half of the valence offsets were within 0.38 eV, but 19 missed by over 1 eV, and the worst by 3.9 eV. Sorted afterwards, those with a face that is said to be made neutral by a partly filled plane, or with a warning of a field, did no better than predicting no change, and those with a gap of over 6 eV were about 1.2 eV off. The work and the dipole are unchecked. About a fifth of the library was added after this comparison: most of its magnets, ordered alloys and semimetals, every crystal of over 24 atoms, and those with Pr, Nd or a noble gas.", "properties": {"valence offset": {"bar": "missed, with a mean error in a change of 0.92 eV, against a bar of 0.35 and 1.76 for predicting no change", "least_change_taken_as_resolved": "0.95 eV"}, "conduction offset": {"bar": "missed, with a mean error in a change of 0.70 eV, against a bar of 0.35 and 1.42 for predicting no change", "least_change_taken_as_resolved": "0.95 eV"}}}, "warnings": ["Nothing tests how far the two crystals would react in time, or whether this interface could be grown. Other faces, endings or oxygen contents can give very different values."], "caution": "Some of these results are doubtful; see the notes after them.", "substrate": {"formula": "Y3TaO7", "space_group": "C222_1", "lattice_lengths_A": [7.451, 10.467, 7.424], "face": "(100)", "cells_in_the_ending": 1, "outer_planes_before_relaxing": "Y₂, O₄ at 0.5 Å, YTa₂O₆ at 2.0 Å, Y at 2.2 Å (the cut goes through a plane of Y₄O₂, and leaves it partly filled, with Y₂)", "on_the_relaxed_bare_face": "each element's outermost atom lies at a depth of 0.0 Å for O, 0.1 Å for Y and 1.6 Å for Ta", "hse06_gap_eV": 5.07, "r2scan_rvv10_gap_without_spin_orbit_coupling_eV": 4.06, "spin_orbit_coupling_included": true, "bare_ionisation_energy_eV": 5.62, "bare_electron_affinity_eV": 0.55}, "film": {"formula": "LaSb5O12", "space_group": "R-3m", "lattice_lengths_A": [7.285, 7.285, 16.403], "face": "(10-14)", "cells_in_the_ending": 1, "outer_planes_before_relaxing": "O, Sb at 0.7 Å, SbO₃ at 1.2 Å, LaSbO₄ at 2.5 Å (the cut goes through a plane of O₃, and leaves it partly filled, with O)", "on_the_relaxed_bare_face": "each element's outermost atom lies at a depth of 0.0 Å for O, 0.5 Å for Sb and 1.9 Å for La", "note": "The lattice lengths are the unstrained crystal's, and the bare levels the strained film's.", "hse06_gap_eV": 4.7, "r2scan_rvv10_gap_without_spin_orbit_coupling_eV": 3.91, "spin_orbit_coupling_included": true, "bare_ionisation_energy_eV": 8.35, "bare_electron_affinity_eV": 3.65}, "fit": "1 cell of LaSb₅O₁₂(10-14) on 1 of Y₃TaO₇(100), with [1-210] along [001], in 77.7 Å² and 218 atoms; the film is strained by +4.3% and +1.9% in the plane and −2.1% along its normal", "values": {"valence_offset_eV": 0.31, "conduction_offset_eV": -0.05, "work_of_separation_J_per_m2": 1.91, "shortest_distance_across_A": 1.97, "interface_dipole_eV": 3.04, "alignment": "between types I and II, as the two conduction edges are nearly level"}, "standard_errors": {}, "definitions": {"valence_offset_eV": "The film's valence edge less the substrate's.", "conduction_offset_eV": "The film's conduction edge less the substrate's.", "work_of_separation_J_per_m2": "The energy to part the interface into two relaxed slabs, with the film still strained.", "shortest_distance_across_A": "The shortest distance between an atom of the substrate and one of the film.", "interface_dipole_eV": "How far joining raises the film's levels against the substrate's, from where a common vacuum level puts them."}, "search": ["the learned potential PET-MAD, with D3's dispersion, relaxed 64 placings of 2 pairs of endings, and has a work of separation of 2.25 J/m² for this one, against its own bare slabs", "Y₃TaO₇ ends, before relaxing and in one cell of its face, in Y₂, O₄ at 0.5 Å, YTa₂O₆ at 2.0 Å, Y at 2.2 Å (the cut goes through a plane of Y₄O₂, and leaves it partly filled, with Y₂)", "LaSb₅O₁₂ ends, before relaxing and in one cell of its face, in O, Sb at 0.7 Å, SbO₃ at 1.2 Å, LaSbO₄ at 2.5 Å (the cut goes through a plane of O₃, and leaves it partly filled, with O)"], "other_endings": ["with Y₃TaO₇ ending in YO, YO at 0.6 Å, O₂ at 0.8 Å, YTa₂O₆ at 2.2 Å (the cut goes through a plane of Y₂O₄, and leaves it partly filled, with YO), the search's own cells rank 0.52 J/m² behind in the same DFT, and that pair was taken no further"], "bonding": "shortest distance across 1.97 Å (Sb–O, the film's atom first); contacts within 1.17 times their covalent radii and 0.7 Å of both atoms' shortest: Sb–O 3.9 per nm² at 1.97–1.99 Å, O–Y 9.0 per nm² at 2.14–2.54 Å, La–O 1.3 per nm² at 2.43 Å", "structure": {"cell_A": [[7.424, 0.0, 0.0], [0.0, 10.467, 0.0], [0.0, 0.0, 53.76]], "symbols": "Y Y O O O O Y Ta O O O O O O Ta Y O O O O Y Y Y Y O O O O Y Ta O O O O O O Ta Y O O O O Y Y Y Y O O O O Y Ta O O O O O O Ta Y O O O O Y Y Y Y O O O O Y Ta O O O O O O Ta Y O O O O Y Y Y Y O O O O Y Ta O O O O O O Ta Y O O O O Y Y O Sb Sb O O O O O La Sb O O O O O O Sb Sb Sb Sb O O O O O O La Sb O O O O O O Sb Sb Sb Sb O O O O O O La Sb O O O O O O Sb Sb Sb Sb O O O O O O La Sb O O O O O O Sb Sb Sb Sb O O O O O O La Sb O O O O O O Sb Sb Sb Sb O O O O O O La Sb O O O O O Sb Sb O", "substrate_atoms": 110, "positions_from_the_learned_potential_A": [[1.04, 7.57, 7.67], [1.81, 3.13, 7.28], [0.42, 5.6, 7.07], [7.15, 3.18, 8.07], [2.96, 6.77, 7.83], [3.75, 4.05, 7.36], [3.77, 0.02, 9.18], [3.65, 5.29, 8.77], [2.07, 1.52, 8.58], [5.77, 9.06, 8.68], [1.81, 4.46, 9.02], [5.53, 5.8, 8.84], [1.77, 9.24, 8.9], [5.46, 1.24, 9.17], [7.24, 4.91, 8.77], [7.32, 0.11, 9.23], [7.24, 4.23, 10.63], [0.41, 6.81, 9.6], [3.9, 3.98, 10.38], [3.59, 6.56, 10.46], [1.84, 2.89, 10.65], [5.64, 7.65, 10.35], [5.59, 2.62, 10.8], [1.93, 7.98, 10.85], [0.25, 1.34, 11.09], [7.19, 9.18, 11.11], [3.36, 1.29, 11.2], [4.02, 9.2, 11.1], [3.76, 5.26, 12.37], [3.71, 0.0, 12.6], [1.86, 6.69, 12.61], [5.57, 3.78, 12.61], [1.86, 9.76, 12.61], [5.57, 0.7, 12.61], [1.86, 3.88, 12.61], [5.57, 6.58, 12.61], [0.0, 0.0, 12.61], [0.0, 5.23, 12.8], [7.12, 9.13, 13.98], [0.31, 1.34, 13.98], [3.9, 9.18, 14.13], [3.52, 1.29, 14.13], [1.8, 8.03, 14.34], [5.62, 2.43, 14.34], [5.51, 7.67, 14.6], [1.91, 2.8, 14.6], [0.19, 6.52, 14.81], [7.24, 3.95, 14.81], [3.4, 6.57, 14.96], [4.02, 3.9, 14.96], [3.71, 0.0, 16.14], [3.71, 5.23, 16.32], [1.86, 1.45, 16.33], [5.57, 9.01, 16.33], [1.86, 4.53, 16.33], [5.57, 5.94, 16.33], [1.86, 9.12, 16.33], [5.57, 1.35, 16.33], [0.0, 5.23, 16.34], [0.0, 0.0, 16.53], [7.12, 3.9, 17.7], [0.31, 6.57, 17.7], [3.9, 3.95, 17.85], [3.52, 6.52, 17.85], [1.8, 2.8, 18.07], [5.62, 7.67, 18.07], [5.51, 2.43, 18.32], [1.91, 8.03, 18.32], [0.19, 1.29, 18.53], [7.24, 9.18, 18.53], [3.4, 1.34, 18.68], [4.02, 9.13, 18.68], [3.71, 5.23, 19.86], [3.71, 0.01, 20.03], [1.87, 6.66, 20.03], [5.51, 3.76, 20.09], [1.86, 9.73, 20.06], [5.58, 0.67, 20.05], [1.91, 3.85, 20.07], [5.57, 6.59, 20.03], [0.02, 10.46, 20.08], [0.01, 5.21, 20.16], [7.15, 9.18, 21.5], [0.29, 1.38, 21.38], [3.88, 9.18, 21.58], [3.56, 1.32, 21.55], [1.81, 7.94, 21.78], [5.66, 2.41, 21.83], [5.51, 7.69, 22.04], [1.93, 2.75, 22.16], [0.09, 6.5, 22.11], [7.34, 3.96, 22.09], [3.5, 6.51, 22.37], [4.12, 3.84, 22.62], [3.63, 10.45, 23.5], [3.77, 5.21, 23.82], [1.81, 1.2, 23.69], [5.52, 9.03, 23.9], [1.9, 4.66, 23.67], [5.62, 6.09, 23.82], [1.97, 8.82, 23.84], [5.42, 1.33, 23.87], [0.0, 5.18, 23.61], [7.38, 0.02, 24.05], [6.73, 3.79, 24.65], [0.57, 6.59, 24.9], [4.11, 4.27, 25.52], [3.6, 6.91, 25.37], [5.94, 7.62, 25.46], [5.45, 2.44, 25.85], [4.14, 8.32, 46.69], [6.06, 8.83, 46.42], [4.71, 3.01, 45.74], [4.72, 4.94, 45.81], [6.36, 7.23, 45.38], [3.54, 7.58, 45.61], [6.2, 2.81, 44.49], [3.17, 2.84, 44.5], [1.21, 1.17, 44.25], [4.78, 6.42, 44.53], [2.98, 10.28, 44.43], [5.99, 10.07, 44.86], [0.98, 3.84, 43.49], [3.32, 5.65, 43.35], [6.07, 5.6, 43.24], [4.69, 7.9, 43.16], [4.58, 9.92, 43.36], [2.82, 3.8, 42.76], [6.56, 3.73, 42.75], [0.97, 8.05, 42.43], [0.91, 10.06, 42.41], [2.35, 1.89, 42.2], [7.04, 1.86, 42.22], [4.67, 3.6, 42.07], [2.44, 7.92, 41.12], [6.94, 7.88, 41.1], [4.7, 6.32, 41.11], [0.96, 1.05, 41.03], [6.92, 4.59, 40.99], [2.43, 4.66, 41.02], [4.68, 8.89, 40.1], [7.01, 0.19, 39.9], [2.35, 0.2, 39.9], [0.97, 2.48, 39.69], [0.97, 4.48, 39.67], [6.54, 8.77, 39.37], [2.83, 8.77, 39.37], [4.68, 2.59, 39.08], [4.68, 4.59, 39.06], [6.06, 6.88, 38.85], [3.31, 6.88, 38.85], [0.97, 8.64, 38.65], [6.14, 2.4, 37.74], [3.22, 2.4, 37.74], [0.97, 0.78, 37.69], [4.68, 6.01, 37.69], [3.22, 9.62, 37.64], [6.15, 9.62, 37.63], [0.97, 3.38, 36.74], [3.3, 5.14, 36.53], [6.06, 5.14, 36.54], [4.68, 7.43, 36.32], [4.68, 9.43, 36.3], [2.82, 3.25, 36.01], [6.54, 3.25, 36.01], [0.97, 7.54, 35.71], [0.97, 9.54, 35.69], [2.34, 1.36, 35.48], [7.02, 1.36, 35.48], [4.68, 3.13, 35.29], [2.43, 7.35, 34.38], [6.93, 7.35, 34.38], [4.68, 5.73, 34.33], [0.97, 0.49, 34.32], [6.93, 4.11, 34.27], [2.43, 4.1, 34.27], [4.68, 8.32, 33.37], [7.01, 10.09, 33.17], [2.35, 10.09, 33.17], [0.97, 1.91, 32.96], [0.97, 3.91, 32.94], [6.54, 8.2, 32.64], [2.83, 8.2, 32.64], [4.68, 2.02, 32.35], [4.68, 4.02, 32.33], [6.06, 6.31, 32.12], [3.31, 6.31, 32.12], [0.97, 8.07, 31.92], [6.06, 1.88, 30.93], [3.21, 1.86, 31.03], [0.9, 0.22, 30.88], [4.68, 5.45, 30.98], [3.15, 9.12, 30.91], [6.14, 9.02, 30.87], [0.95, 2.85, 30.02], [3.33, 4.53, 29.9], [6.01, 4.64, 29.7], [4.47, 6.94, 29.66], [4.6, 8.94, 29.61], [2.82, 2.67, 29.28], [6.54, 2.77, 29.21], [0.4, 7.14, 28.68], [0.7, 9.11, 28.63], [2.33, 0.76, 28.9], [7.08, 0.94, 28.68], [4.65, 2.64, 28.32], [1.87, 6.86, 27.34], [6.22, 6.94, 27.51], [4.1, 5.49, 27.7], [1.07, 0.17, 27.34], [6.98, 3.43, 27.36], [2.28, 3.92, 27.86], [7.11, 0.94, 26.03], [2.65, 9.57, 26.49], [2.12, 1.68, 26.56], [1.31, 3.4, 26.24], [1.92, 7.94, 25.63], [0.23, 8.99, 25.89]], "relaxed_positions_A": [[1.04, 7.57, 7.67], [1.81, 3.13, 7.28], [0.42, 5.6, 7.07], [7.15, 3.18, 8.07], [2.96, 6.77, 7.83], [3.75, 4.05, 7.36], [3.77, 0.02, 9.18], [3.65, 5.29, 8.77], [2.07, 1.52, 8.58], [5.77, 9.06, 8.68], [1.81, 4.46, 9.02], [5.53, 5.8, 8.84], [1.77, 9.24, 8.9], [5.46, 1.24, 9.17], [7.24, 4.91, 8.77], [7.32, 0.11, 9.23], [7.24, 4.23, 10.63], [0.41, 6.81, 9.6], [3.9, 3.98, 10.38], [3.59, 6.56, 10.46], [1.84, 2.89, 10.65], [5.64, 7.65, 10.35], [5.59, 2.62, 10.8], [1.93, 7.98, 10.85], [0.25, 1.34, 11.09], [7.19, 9.18, 11.11], [3.36, 1.29, 11.2], [4.02, 9.2, 11.1], [3.76, 5.26, 12.37], [3.71, 0.0, 12.6], [1.86, 6.69, 12.61], [5.57, 3.78, 12.61], [1.86, 9.76, 12.61], [5.57, 0.7, 12.61], [1.86, 3.88, 12.61], [5.57, 6.58, 12.61], [0.0, 0.0, 12.61], [0.0, 5.23, 12.8], [7.12, 9.13, 13.98], [0.31, 1.34, 13.98], [3.9, 9.18, 14.13], [3.52, 1.29, 14.13], [1.8, 8.03, 14.34], [5.62, 2.43, 14.34], [5.51, 7.67, 14.6], [1.91, 2.8, 14.6], [0.19, 6.52, 14.81], [7.24, 3.95, 14.81], [3.4, 6.57, 14.96], [4.02, 3.9, 14.96], [3.71, 0.0, 16.14], [3.71, 5.23, 16.32], [1.86, 1.45, 16.33], [5.57, 9.01, 16.33], [1.86, 4.53, 16.33], [5.57, 5.94, 16.33], [1.86, 9.12, 16.33], [5.57, 1.35, 16.33], [0.0, 5.23, 16.34], [0.0, 0.0, 16.53], [7.12, 3.9, 17.7], [0.31, 6.57, 17.7], [3.9, 3.95, 17.85], [3.52, 6.52, 17.85], [1.8, 2.8, 18.07], [5.62, 7.67, 18.07], [5.51, 2.43, 18.32], [1.91, 8.03, 18.32], [0.19, 1.29, 18.53], [7.24, 9.18, 18.53], [3.4, 1.34, 18.68], [4.02, 9.13, 18.68], [3.71, 5.23, 19.86], [3.7, 0.01, 20.03], [1.86, 6.68, 20.04], [5.52, 3.77, 20.08], [1.85, 9.74, 20.06], [5.57, 0.67, 20.05], [1.89, 3.87, 20.06], [5.55, 6.61, 20.04], [0.0, 10.48, 20.08], [0.0, 5.24, 20.16], [7.15, 9.21, 21.53], [0.27, 1.39, 21.4], [3.88, 9.2, 21.6], [3.52, 1.34, 21.52], [1.81, 7.95, 21.78], [5.63, 2.44, 21.82], [5.51, 7.7, 22.05], [1.91, 2.81, 22.13], [0.08, 6.52, 22.08], [7.31, 3.98, 22.11], [3.49, 6.54, 22.33], [4.05, 3.87, 22.55], [3.64, 10.49, 23.47], [3.75, 5.24, 23.8], [1.82, 1.26, 23.65], [5.53, 9.08, 23.94], [1.86, 4.77, 23.73], [5.58, 6.14, 23.81], [1.96, 8.87, 23.9], [5.35, 1.38, 23.81], [-0.04, 5.21, 23.63], [7.39, 0.08, 23.95], [6.68, 3.89, 24.71], [0.41, 6.77, 24.85], [4.13, 4.27, 25.45], [3.53, 6.82, 25.27], [5.83, 7.67, 25.5], [5.41, 2.45, 25.85], [4.23, 8.07, 46.61], [6.14, 8.58, 46.34], [4.79, 2.76, 45.67], [4.81, 4.69, 45.73], [6.44, 6.98, 45.31], [3.62, 7.33, 45.54], [6.28, 2.56, 44.41], [3.25, 2.6, 44.42], [1.3, 0.92, 44.17], [4.86, 6.17, 44.45], [3.07, 10.03, 44.36], [6.07, 9.82, 44.79], [1.07, 3.59, 43.41], [3.4, 5.4, 43.28], [6.15, 5.35, 43.16], [4.78, 7.65, 43.09], [4.66, 9.67, 43.29], [2.91, 3.56, 42.69], [6.64, 3.49, 42.68], [1.05, 7.81, 42.35], [0.99, 9.81, 42.34], [2.43, 1.64, 42.12], [7.12, 1.61, 42.15], [4.76, 3.35, 41.99], [2.53, 7.67, 41.05], [7.02, 7.63, 41.03], [4.78, 6.07, 41.03], [1.04, 0.8, 40.95], [7.0, 4.34, 40.92], [2.52, 4.41, 40.95], [4.76, 8.65, 40.03], [7.1, -0.06, 39.83], [2.43, -0.05, 39.83], [1.05, 2.24, 39.61], [1.05, 4.23, 39.59], [6.62, 8.52, 39.3], [2.91, 8.52, 39.3], [4.76, 2.34, 39.0], [4.77, 4.34, 38.98], [6.14, 6.63, 38.77], [3.39, 6.63, 38.77], [1.05, 8.4, 38.58], [6.22, 2.15, 37.67], [3.3, 2.15, 37.67], [1.05, 0.53, 37.62], [4.76, 5.76, 37.62], [3.3, 9.38, 37.56], [6.23, 9.37, 37.56], [1.05, 3.13, 36.66], [3.39, 4.89, 36.46], [6.15, 4.9, 36.46], [4.76, 7.18, 36.25], [4.76, 9.18, 36.23], [2.91, 3.0, 35.93], [6.62, 3.01, 35.93], [1.05, 7.29, 35.64], [1.05, 9.29, 35.62], [2.43, 1.12, 35.41], [7.1, 1.12, 35.41], [4.76, 2.88, 35.21], [2.51, 7.1, 34.31], [7.02, 7.1, 34.3], [4.77, 5.48, 34.25], [1.05, 0.24, 34.25], [7.02, 3.86, 34.2], [2.52, 3.85, 34.19], [4.76, 8.08, 33.3], [7.1, 9.84, 33.09], [2.43, 9.84, 33.1], [1.05, 1.67, 32.88], [1.05, 3.66, 32.86], [6.62, 7.95, 32.57], [2.91, 7.95, 32.57], [4.76, 1.77, 32.27], [4.77, 3.77, 32.25], [6.14, 6.06, 32.04], [3.39, 6.06, 32.04], [1.05, 7.83, 31.85], [6.14, 1.58, 30.81], [3.27, 1.71, 31.02], [0.98, -0.01, 30.86], [4.77, 5.2, 30.89], [3.27, 8.89, 30.87], [6.21, 8.76, 30.81], [1.03, 2.57, 29.94], [3.37, 4.32, 29.79], [6.12, 4.36, 29.71], [4.51, 6.69, 29.59], [4.68, 8.7, 29.55], [2.92, 2.44, 29.23], [6.64, 2.53, 29.11], [0.34, 6.87, 28.68], [0.89, 8.8, 28.78], [2.51, 0.49, 28.94], [7.24, 0.66, 28.48], [4.76, 2.31, 28.31], [1.7, 6.59, 27.22], [6.19, 6.95, 27.5], [3.79, 5.37, 27.59], [1.34, -0.22, 27.48], [7.05, 3.27, 27.34], [2.4, 3.44, 27.65], [7.23, 1.29, 25.71], [2.85, 9.07, 26.74], [2.27, 1.12, 26.42], [1.22, 2.77, 26.0], [1.87, 7.84, 25.6], [0.32, 9.13, 26.04]], "largest_force_eV_per_A": 0.051}, "notes_on_the_results": {"warnings": ["Y₃TaO₇'s bare levels, and so the dipole, are those of its partly filled plane, and may be far from a real surface's. So may the line-up, where the crystals hardly bond.", "LaSb₅O₁₂'s bare levels, and so the dipole, are those of its partly filled plane, and may be far from a real surface's. So may the line-up, where the crystals hardly bond.", "The joined cell has rearranged, moving an atom of O in LaSb₅O₁₂ by 2.6 Å, and another search could end elsewhere.", "Alone, the slab of Y₃TaO₇ has rearranged, moving an atom of Y by 1.4 Å. Its bare levels are that slab's, and the work is measured against it.", "Alone, the slab of LaSb₅O₁₂ has rearranged, moving an atom of O by 3.2 Å. Its bare levels are that slab's, and the work is measured against it.", "The joined cell is the search's own, and wasn't started again from the lower bare film, so it may not be the lowest. A lower one would have a higher work, and could have another line-up and dipole.", "The comparison with measurements had each search's own bare slabs and joined cell, so it doesn't test a work that is found this way."]}, "run_times": ["structure search with the learned potential PET-MAD and D3 (218 atoms): 1,168 s on 16 vCPUs (AMD EPYC).", "r²SCAN+rVV10 potentials and edges of a bulk crystal in our DFT code, 2 runs (18 to 22 atoms): 7 to 15 s each on 16 vCPUs (AMD EPYC).", "HSE06 band edges of a bulk crystal in our DFT code (22 atoms): 13 s on 60 vCPUs (AMD EPYC).", "HSE06 band edges of a bulk crystal in our DFT code (18 atoms): 17 s on 16 vCPUs (AMD EPYC).", "r²SCAN+rVV10 relaxation of a slab in our DFT code, 5 runs (108 to 218 atoms): 85 to 906 s each on 16 vCPUs (Intel Xeon).", "r²SCAN+rVV10 single point of a slab in our DFT code, 5 runs (108 to 218 atoms): 91 to 522 s each on 16 vCPUs (Intel Xeon).", "r²SCAN+rVV10 relaxation of the film that starts from the table's slab in our DFT code (108 atoms): 227 s on 16 vCPUs (Intel Xeon).", "r²SCAN+rVV10 single point of the film that starts from the table's slab in our DFT code (108 atoms): 89 s on 16 vCPUs (Intel Xeon).", "HSE06 band edges of Y₃TaO₇, at listed points and over the zone, in our DFT code (22 atoms): 29 s on 16 vCPUs (Intel Xeon).", "HSE06 band edges of LaSb₅O₁₂, at listed points and over the zone, in our DFT code (18 atoms): 48 s on 16 vCPUs (Intel Xeon)."]}